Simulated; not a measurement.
{"material": "Cmcm Y₃Ge₄(001) on Cmcm InPO₄(011)", "family": "metals on semiconductors and insulators", "design": {"substrate": "InPO4", "film": "Y3Ge4", "fit": 1}, "method": "One abrupt interface between two stoichiometric slabs in vacuum, at 0 K, with the film strained to the substrate. Indices are on the axes of each space group's standard setting. Each crystal was relaxed beforehand in r²SCAN+rVV10 in VASP. The learned potential PET-MAD ranked its faces and endings, and with D3 chose the arrangement, and but for magnetic metals and some other magnets set the film's thinning and inner displacements and each slab's far face, which DFT holds as they are. r²SCAN+rVV10 in our DFT code (PAW, 480 eV, dipole correction) relaxed up to 6 Å on each side of the interface, and the same atoms of each slab alone, for up to three pairs of endings. The values are those of the pair with the highest work of separation less the cost of its two cuts, which is the potential's less what the bare slabs gain in DFT. Band edges are those of the unstrained bulk crystals in HSE06, plus any spin–orbit shift from r²SCAN in VASP, lined up by the atoms' potentials in each slab's middle, and followed to the interface along any field there.", "check_against_measurements": {"summary": "The barriers were compared with published measurements on 249 pairs, whatever face was measured and with a pair's two barriers related by its measured gap, and were 0.45 eV off for electrons and 0.53 for holes (root mean square), with the largest misses on wide gaps. Their differences between two substrates under one metal beat predicting none, though for electrons only narrowly without the gaps of over 5 eV, but those between two metals on one substrate didn't: they were 0.44 eV off against 0.38, though 70% of those measured at 0.2 eV or more had the right sign. The works were compared with those of 62 pairs, mostly from liquid drops on ceramics or glass and then raised by 28% (the median by which the solid metals' calculated surface energies exceed their liquids' measured surface tensions), and were 0.76 J/m² too high on average, most of all on nitrides, SiC and diamond, and their differences were worse than predicting none (1.04 against 0.54 J/m²). The dipole is unchecked. Where two metals' barriers were calculated to differ by 0.65 eV or more, the measured difference was typically a third of that, so a ranking of metals is the calculation's, and may not hold in real contacts. The 25 electron barriers that were calculated at 0.6 eV or less, with 1.5 eV or more for holes, were 0.5 eV too low on average. About a fifth of the library was added after this comparison: most of its magnets, ordered alloys and semimetals, every crystal of over 24 atoms, and those with Pr, Nd or a noble gas. Eleven electron barriers with those metals, seven of them Cr's, were then 0.77 eV off, or 0.43 without Cr on BN, which was 2.2 eV too low. Three more were stopped unfinished.", "properties": {"electron barrier": {"bar": "missed, with an error in a change of substrate of 0.63 eV, against a bar of 0.40 and 1.31 for predicting no change", "least_change_taken_as_resolved": "0.65 eV"}, "hole barrier": {"bar": "missed, with an error in a change of substrate of 0.80 eV, against a bar of 0.40 and 1.71 for predicting no change", "least_change_taken_as_resolved": "0.8 eV"}}, "failed": {"a barrier's change between two metals on one substrate": "an error of 0.44 eV, against a bar of 0.40 and 0.38 for predicting no change", "work of separation": "an error in a change of 1.04 J/m², against a bar of 0.45 and 0.54 for predicting no change"}}, "known_limit": "Against measurements of liquid metals on crystals with a gap, this method's works of separation did worse than predicting no change. They are those of ideal, clean faces, and can be many times the measured ones, above all on diamond, SiC and nitrides.", "warnings": ["Nothing tests how far the two crystals would react in time, or whether this interface could be grown. Other faces, endings or oxygen contents can give very different values."], "caution": "Some of these results are doubtful; see the notes after them.", "substrate": {"formula": "InPO4", "space_group": "Cmcm", "lattice_lengths_A": [5.329, 7.944, 6.783], "face": "(011)", "cells_in_the_ending": 1, "outer_planes_before_relaxing": "O₄, P at 0.6 Å, In₂ at 1.1 Å, P at 1.7 Å", "on_the_relaxed_bare_face": "each element's outermost atom lies at a depth of 0.0 Å for O, 0.9 Å for P and 1.4 Å for In", "hse06_gap_eV": 4.53, "r2scan_rvv10_gap_without_spin_orbit_coupling_eV": 3.34, "spin_orbit_coupling_included": true, "bare_ionisation_energy_eV": 9.24, "bare_electron_affinity_eV": 4.71}, "film": {"formula": "Y3Ge4", "space_group": "Cmcm", "lattice_lengths_A": [4.066, 10.633, 14.208], "face": "(001)", "cells_in_the_ending": 1, "outer_planes_before_relaxing": "YGe, YGe at 2.2 Å", "on_the_relaxed_bare_face": "each element's outermost atom lies at a depth of 0.0 Å for Ge and 0.0 Å for Y", "note": "The lattice lengths are the unstrained crystal's, and the bare levels the strained film's.", "bare_work_function_eV": 3.08}, "fit": "5 cells of Y₃Ge₄(001) on 2 of InPO₄(011), with [010] along [100], in 111.3 Å² and 238 atoms; the film is strained by +2.8% and +0.2% in the plane and −0.9% along its normal", "values": {"electron_barrier_eV": 0.92, "hole_barrier_eV": 3.61, "work_of_separation_J_per_m2": 1.75, "shortest_distance_across_A": 2.16, "interface_dipole_eV": -2.55}, "standard_errors": {}, "definitions": {"electron_barrier_eV": "The substrate's conduction edge less the Fermi level.", "hole_barrier_eV": "The Fermi level less the substrate's valence edge.", "work_of_separation_J_per_m2": "The energy to part the interface into two relaxed slabs, with the film still strained.", "shortest_distance_across_A": "The shortest distance between an atom of the substrate and one of the film.", "interface_dipole_eV": "How far joining raises the film's levels against the substrate's, from where a common vacuum level puts them."}, "search": ["the learned potential PET-MAD, with D3's dispersion, relaxed 48 placings of 3 pairs of endings, and has a work of separation of 1.85 J/m² for this one", "InPO₄ ends, before relaxing and in one cell of its face, in O₄, P at 0.6 Å, In₂ at 1.1 Å, P at 1.7 Å", "Y₃Ge₄ ends, before relaxing and in one cell of its face, in YGe, YGe at 2.2 Å"], "other_endings": ["in the same DFT with Y₃Ge₄ ending in YGe, Ge at 1.5 Å, YGe at 3.0 Å, which ranks 0.15 J/m² behind: electron barrier 1.00 eV, hole barrier 3.53 eV, dipole −1.65 eV and work of separation 1.70 J/m², with a bare work function of 4.06 eV for Y₃Ge₄ and Y–O nearest across (its joined cell's furthest atom, of In, moved 1.31 Å; less sure, for a rearranged joined cell and a rearranged bare slab)", "in the same DFT with Y₃Ge₄ ending in Ge, YGe at 1.5 Å, which ranks 0.45 J/m² behind: electron barrier 1.35 eV, hole barrier 3.18 eV, dipole −1.74 eV and work of separation 1.30 J/m², with a bare work function of 4.33 eV for Y₃Ge₄ and Y–O nearest across (its joined cell's furthest atom, of Ge, moved 1.01 Å; less sure, for a rearranged bare slab)"], "bonding": "shortest distance across 2.16 Å (Y–O, the film's atom first); contacts within 1.17 times their covalent radii and 0.7 Å of both atoms' shortest: Y–O 8.1 per nm² at 2.16–2.57 Å, Y–P 0.9 per nm² at 2.73 Å", "structure": {"cell_A": [[-10.658, 0.0, 0.0], [-5.329, -10.446, 0.0], [0.0, 0.0, 46.08]], "symbols": "O O O O P In In P O O O O O O O O P In In P O O O O O O O O P In In P O O O O O O O O P In In P O O O O O O O O P In In P O O O O O O O O P In In P O O O O O O O O P In In P O O O O O O O O P In In P O O O O O O O O P In In P O O O O O O O O P In In P O O O O O O O O P In In P O O O O O O O O P In In P O O O O O O O O P In In P O O O O O O O O P In In P O O O O Ge Y Ge Y Ge Ge Y Ge Y Ge Y Ge Ge Y Ge Y Ge Y Ge Ge Y Ge Y Ge Y Ge Ge Y Ge Y Ge Y Ge Ge Y Ge Y Ge Y Ge Ge Y Ge Y Ge Y Ge Ge Y Ge Y Ge Y Ge Ge Y Ge Y Ge Y Ge Ge Y Ge Y Ge Y Ge Ge Y", "substrate_atoms": 168, "positions_from_the_learned_potential_A": [[-9.4, -9.2, 6.94], [-6.59, -9.21, 6.93], [-10.65, -0.94, 7.0], [-10.66, -6.27, 6.78], [-10.66, -9.87, 7.48], [-7.99, -8.13, 7.99], [-10.65, -2.57, 8.16], [-10.66, -6.0, 8.22], [-10.66, -9.79, 9.01], [-10.66, -4.49, 8.65], [-6.62, -6.61, 8.94], [-9.36, -6.61, 8.94], [-6.73, -1.79, 9.56], [-9.26, -1.79, 9.55], [-8.0, -3.92, 9.61], [-8.0, -9.3, 9.72], [-7.99, -2.5, 10.14], [-10.66, -0.49, 10.69], [-7.99, -5.79, 10.51], [-7.99, -9.01, 11.19], [-7.99, -2.27, 11.62], [-8.0, -7.56, 11.59], [-9.26, -9.7, 11.81], [-6.73, -9.7, 11.81], [-9.38, -4.88, 12.06], [-6.61, -4.87, 12.06], [-10.66, -7.0, 12.2], [-10.66, -1.85, 12.27], [-10.66, -5.56, 12.67], [-7.99, -3.59, 13.22], [-10.66, -8.81, 13.22], [-10.66, -1.62, 13.77], [-10.66, -5.32, 14.16], [-10.66, -0.18, 14.24], [-6.6, -2.31, 14.36], [-9.39, -2.31, 14.36], [-6.72, -7.89, 14.66], [-9.27, -7.89, 14.66], [-7.99, -10.01, 14.78], [-7.99, -4.88, 14.85], [-7.99, -8.58, 15.25], [-10.66, -6.61, 15.8], [-7.99, -1.38, 15.8], [-7.99, -4.64, 16.35], [-7.99, -8.34, 16.74], [-7.99, -3.2, 16.82], [-9.27, -5.33, 16.94], [-6.72, -5.33, 16.94], [-9.39, -0.46, 17.24], [-6.6, -0.46, 17.24], [-10.66, -2.59, 17.36], [-10.66, -7.9, 17.43], [-10.66, -1.15, 17.83], [-7.99, -9.63, 18.38], [-10.66, -4.4, 18.38], [-10.66, -7.66, 18.92], [-10.66, -0.87, 19.32], [-10.68, -6.22, 19.41], [-6.6, -8.35, 19.52], [-9.38, -8.33, 19.53], [-6.72, -3.5, 19.89], [-9.29, -3.47, 19.85], [-8.04, -5.61, 20.06], [-7.95, -0.43, 20.06], [-8.02, -4.15, 20.45], [-10.66, -2.13, 20.95], [-7.97, -7.48, 20.96], [-7.97, -0.26, 21.56], [-8.09, -3.87, 21.95], [-8.0, -9.25, 22.08], [-9.27, -0.94, 22.11], [-6.72, -0.99, 22.17], [-9.31, -6.6, 22.59], [-6.57, -6.46, 22.42], [-10.61, -8.72, 22.41], [-10.76, -3.22, 22.76], [-10.6, -7.36, 23.04], [-7.96, -5.21, 23.5], [-5.38, -0.01, 23.8], [-10.68, -3.46, 24.22], [-10.66, -7.34, 24.57], [-10.76, -2.31, 25.26], [-6.45, -4.52, 24.76], [-9.36, -4.18, 24.66], [-14.73, -9.2, 6.94], [-11.92, -9.21, 6.93], [-5.32, -0.94, 7.0], [-5.33, -6.27, 6.78], [-5.33, -9.87, 7.48], [-13.32, -8.13, 7.99], [-5.33, -2.57, 8.16], [-5.33, -6.0, 8.22], [-5.33, -9.79, 9.01], [-5.33, -4.49, 8.65], [-11.95, -6.61, 8.94], [-4.03, -6.61, 8.94], [-1.4, -1.79, 9.56], [-3.93, -1.79, 9.55], [-2.67, -3.92, 9.61], [-13.33, -9.3, 9.72], [-2.66, -2.5, 10.14], [-5.33, -0.49, 10.69], [-13.32, -5.79, 10.51], [-13.32, -9.01, 11.19], [-2.67, -2.27, 11.62], [-13.33, -7.56, 11.59], [-14.59, -9.7, 11.81], [-12.06, -9.7, 11.81], [-4.05, -4.88, 12.06], [-11.94, -4.87, 12.06], [-5.33, -7.0, 12.2], [-5.33, -1.85, 12.27], [-5.33, -5.56, 12.67], [-2.66, -3.59, 13.22], [-5.33, -8.81, 13.22], [-5.33, -1.62, 13.77], [-5.33, -5.32, 14.16], [-5.33, -0.18, 14.24], [-1.27, -2.31, 14.36], [-4.06, -2.31, 14.36], [-12.05, -7.89, 14.66], [-14.6, -7.89, 14.66], [-13.32, -10.01, 14.78], [-2.66, -4.88, 14.85], [-13.32, -8.58, 15.25], [-5.33, -6.61, 15.8], [-2.66, -1.38, 15.8], [-2.66, -4.64, 16.35], [-13.32, -8.34, 16.74], [-2.66, -3.2, 16.82], [-3.94, -5.33, 16.94], [-12.05, -5.33, 16.94], [-4.06, -0.46, 17.24], [-1.27, -0.46, 17.24], [-5.33, -2.59, 17.36], [-5.33, -7.9, 17.43], [-5.33, -1.15, 17.83], [-13.32, -9.63, 18.38], [-5.33, -4.4, 18.38], [-5.33, -7.66, 18.92], [-5.33, -0.93, 19.33], [-5.33, -6.22, 19.42], [-11.93, -8.36, 19.52], [-14.71, -8.35, 19.52], [-12.03, -3.46, 19.83], [-3.95, -3.48, 19.83], [-13.3, -5.6, 20.09], [-2.71, -0.42, 20.07], [-2.66, -4.13, 20.41], [-5.32, -2.18, 21.01], [-13.31, -7.51, 20.94], [-2.7, -0.24, 21.57], [-2.66, -3.78, 21.91], [-13.3, -9.27, 22.08], [-3.94, -0.96, 22.18], [-1.39, -0.92, 22.11], [-3.97, -6.54, 22.45], [-11.86, -6.59, 22.48], [-5.33, -8.57, 22.24], [-5.37, -3.68, 22.58], [-5.3, -7.23, 22.91], [-13.14, -5.2, 23.34], [-5.34, -10.26, 23.52], [-5.25, -3.79, 24.07], [-5.35, -7.26, 24.44], [-5.02, -2.45, 24.75], [-11.76, -4.46, 24.72], [-4.09, -4.75, 24.54], [-6.17, -8.35, 39.3], [-8.53, -10.44, 38.21], [-5.51, -2.08, 38.0], [-11.58, -10.44, 35.98], [-3.81, -2.08, 36.1], [-5.49, -2.08, 34.06], [-8.57, -10.45, 33.89], [-6.79, -8.34, 32.52], [-4.99, -2.06, 31.15], [-8.07, -10.4, 31.0], [-2.0, -2.05, 29.03], [-9.67, -10.36, 28.95], [-8.04, -10.41, 27.0], [-4.89, -1.97, 26.84], [-11.5, -10.44, 39.3], [-8.53, -2.08, 38.21], [-10.84, -4.17, 38.0], [-11.58, -2.08, 35.98], [-9.14, -4.17, 36.1], [-10.82, -4.17, 34.06], [-8.57, -2.09, 33.89], [-12.12, -10.43, 32.52], [-10.32, -4.18, 31.14], [-8.05, -2.06, 31.0], [-7.32, -4.21, 29.01], [-9.69, -2.08, 28.99], [-7.96, -2.12, 27.12], [-10.19, -4.15, 26.85], [-11.5, -2.08, 39.3], [-3.2, -4.17, 38.21], [-5.51, -6.26, 38.0], [-6.26, -4.17, 35.98], [-3.81, -6.26, 36.1], [-5.49, -6.25, 34.06], [-3.24, -4.18, 33.89], [-1.46, -2.07, 32.52], [-5.0, -6.26, 31.15], [-2.73, -4.18, 30.99], [-12.71, -6.29, 28.89], [-4.4, -4.18, 28.99], [-2.72, -4.12, 27.16], [-4.95, -6.16, 26.26], [-6.17, -4.17, 39.3], [-8.53, -6.26, 38.21], [-10.84, -8.35, 38.0], [-11.58, -6.26, 35.98], [-9.14, -8.35, 36.1], [-10.82, -8.34, 34.06], [-8.57, -6.27, 33.89], [-6.79, -4.16, 32.52], [-10.34, -8.34, 31.15], [-8.09, -6.28, 30.98], [-7.31, -8.34, 28.93], [-9.73, -6.33, 28.91], [-8.07, -6.29, 27.0], [-10.25, -8.33, 26.46], [-11.5, -6.26, 39.3], [-13.86, -8.35, 38.21], [-5.51, -10.44, 38.0], [-6.26, -8.35, 35.98], [-14.47, -10.44, 36.1], [-5.49, -10.43, 34.06], [-13.9, -8.36, 33.89], [-12.12, -6.25, 32.52], [-15.64, -10.42, 31.15], [-13.43, -8.33, 30.96], [-12.67, -10.38, 28.92], [-4.38, -8.35, 28.86], [-13.51, -8.37, 26.88], [-10.27, -0.42, 26.49]], "relaxed_positions_A": [[-9.4, -9.2, 6.94], [-6.59, -9.21, 6.93], [-10.65, -0.94, 7.0], [-10.66, -6.27, 6.78], [-10.66, -9.87, 7.48], [-7.99, -8.13, 7.99], [-10.65, -2.57, 8.16], [-10.66, -6.0, 8.22], [-10.66, -9.79, 9.01], [-10.66, -4.49, 8.65], [-6.62, -6.61, 8.94], [-9.36, -6.61, 8.94], [-6.73, -1.79, 9.56], [-9.26, -1.79, 9.55], [-8.0, -3.92, 9.61], [-8.0, -9.3, 9.72], [-7.99, -2.5, 10.14], [-10.66, -0.49, 10.69], [-7.99, -5.79, 10.51], [-7.99, -9.01, 11.19], [-7.99, -2.27, 11.62], [-8.0, -7.56, 11.59], [-9.26, -9.7, 11.81], [-6.73, -9.7, 11.81], [-9.38, -4.88, 12.06], [-6.61, -4.87, 12.06], [-10.66, -7.0, 12.2], [-10.66, -1.85, 12.27], [-10.66, -5.56, 12.67], [-7.99, -3.59, 13.22], [-10.66, -8.81, 13.22], [-10.66, -1.62, 13.77], [-10.66, -5.32, 14.16], [-10.66, -0.18, 14.24], [-6.6, -2.31, 14.36], [-9.39, -2.31, 14.36], [-6.72, -7.89, 14.66], [-9.27, -7.89, 14.66], [-7.99, -10.01, 14.78], [-7.99, -4.88, 14.85], [-7.99, -8.58, 15.25], [-10.66, -6.61, 15.8], [-7.99, -1.38, 15.8], [-7.99, -4.64, 16.35], [-7.99, -8.34, 16.74], [-7.99, -3.2, 16.82], [-9.27, -5.33, 16.94], [-6.72, -5.33, 16.94], [-9.39, -0.46, 17.24], [-6.6, -0.46, 17.24], [-10.66, -2.59, 17.36], [-10.66, -7.9, 17.43], [-10.66, -1.15, 17.83], [-7.99, -9.63, 18.38], [-10.66, -4.4, 18.38], [-10.66, -7.66, 18.92], [-10.66, -0.88, 19.32], [-10.68, -6.22, 19.4], [-6.6, -8.35, 19.51], [-9.38, -8.34, 19.52], [-6.73, -3.53, 19.92], [-9.29, -3.51, 19.89], [-8.03, -5.65, 19.99], [-7.96, -0.45, 20.03], [-8.02, -4.22, 20.5], [-10.66, -2.14, 20.95], [-7.96, -7.47, 20.99], [-7.98, -0.27, 21.54], [-8.08, -4.04, 22.0], [-7.99, -9.25, 22.04], [-9.27, -0.95, 22.08], [-6.74, -1.01, 22.15], [-9.32, -6.63, 22.57], [-6.57, -6.45, 22.42], [-10.62, -8.76, 22.36], [-10.81, -3.27, 22.71], [-10.62, -7.4, 22.99], [-7.99, -5.33, 23.69], [-5.44, -0.02, 23.79], [-10.65, -3.41, 24.18], [-10.71, -7.39, 24.52], [-10.86, -2.24, 25.17], [-6.36, -4.49, 24.75], [-9.28, -3.97, 24.62], [-14.73, -9.2, 6.94], [-11.92, -9.21, 6.93], [-5.32, -0.94, 7.0], [-5.33, -6.27, 6.78], [-5.33, -9.87, 7.48], [-13.32, -8.13, 7.99], [-5.33, -2.57, 8.16], [-5.33, -6.0, 8.22], [-5.33, -9.79, 9.01], [-5.33, -4.49, 8.65], [-11.95, -6.61, 8.94], [-4.03, -6.61, 8.94], [-1.4, -1.79, 9.56], [-3.93, -1.79, 9.55], [-2.67, -3.92, 9.61], [-13.33, -9.3, 9.72], [-2.66, -2.5, 10.14], [-5.33, -0.49, 10.69], [-13.32, -5.79, 10.51], [-13.32, -9.01, 11.19], [-2.67, -2.27, 11.62], [-13.33, -7.56, 11.59], [-14.59, -9.7, 11.81], [-12.06, -9.7, 11.81], [-4.05, -4.88, 12.06], [-11.94, -4.87, 12.06], [-5.33, -7.0, 12.2], [-5.33, -1.85, 12.27], [-5.33, -5.56, 12.67], [-2.66, -3.59, 13.22], [-5.33, -8.81, 13.22], [-5.33, -1.62, 13.77], [-5.33, -5.32, 14.16], [-5.33, -0.18, 14.24], [-1.27, -2.31, 14.36], [-4.06, -2.31, 14.36], [-12.05, -7.89, 14.66], [-14.6, -7.89, 14.66], [-13.32, -10.01, 14.78], [-2.66, -4.88, 14.85], [-13.32, -8.58, 15.25], [-5.33, -6.61, 15.8], [-2.66, -1.38, 15.8], [-2.66, -4.64, 16.35], [-13.32, -8.34, 16.74], [-2.66, -3.2, 16.82], [-3.94, -5.33, 16.94], [-12.05, -5.33, 16.94], [-4.06, -0.46, 17.24], [-1.27, -0.46, 17.24], [-5.33, -2.59, 17.36], [-5.33, -7.9, 17.43], [-5.33, -1.15, 17.83], [-13.32, -9.63, 18.38], [-5.33, -4.4, 18.38], [-5.33, -7.66, 18.92], [-5.34, -0.94, 19.33], [-5.32, -6.22, 19.4], [-11.93, -8.36, 19.51], [-14.71, -8.35, 19.5], [-12.04, -3.46, 19.78], [-3.94, -3.48, 19.79], [-13.3, -5.61, 20.01], [-2.72, -0.43, 20.03], [-2.66, -4.14, 20.37], [-5.33, -2.19, 21.0], [-13.32, -7.5, 20.94], [-2.71, -0.25, 21.54], [-2.66, -3.82, 21.86], [-13.3, -9.28, 22.04], [-3.96, -0.96, 22.15], [-1.41, -0.93, 22.08], [-3.96, -6.51, 22.39], [-11.86, -6.62, 22.41], [-5.31, -8.55, 22.18], [-5.35, -3.69, 22.52], [-5.28, -7.21, 22.87], [-13.06, -5.2, 23.33], [-5.37, -10.23, 23.49], [-5.19, -3.77, 24.01], [-5.29, -7.25, 24.4], [-4.98, -2.4, 24.64], [-11.65, -4.5, 24.7], [-4.03, -4.72, 24.46], [-6.19, -8.34, 39.24], [-8.55, -10.43, 38.15], [-5.53, -2.07, 37.93], [-11.6, -10.43, 35.92], [-3.83, -2.07, 36.03], [-5.5, -2.07, 33.99], [-8.59, -10.44, 33.82], [-6.81, -8.33, 32.45], [-4.97, -2.04, 31.1], [-8.06, -10.39, 30.93], [-1.96, -2.04, 29.02], [-9.66, -10.34, 28.87], [-8.06, -10.4, 26.93], [-4.87, -1.96, 26.76], [-11.52, -10.42, 39.24], [-8.55, -2.07, 38.15], [-10.86, -4.16, 37.93], [-11.6, -2.07, 35.92], [-9.16, -4.16, 36.03], [-10.83, -4.15, 33.99], [-8.59, -2.08, 33.82], [-12.14, -10.42, 32.45], [-10.3, -4.17, 31.09], [-8.05, -2.05, 30.95], [-7.29, -4.18, 28.97], [-9.65, -2.06, 28.91], [-7.99, -2.09, 27.03], [-10.24, -4.11, 26.79], [-11.52, -2.07, 39.24], [-3.22, -4.16, 38.15], [-5.53, -6.25, 37.93], [-6.27, -4.16, 35.92], [-3.83, -6.25, 36.03], [-5.5, -6.24, 33.99], [-3.26, -4.17, 33.82], [-1.48, -2.06, 32.45], [-4.99, -6.25, 31.11], [-2.73, -4.18, 30.94], [-12.69, -6.26, 28.87], [-4.38, -4.16, 28.95], [-2.79, -4.07, 27.1], [-4.95, -6.09, 26.19], [-6.19, -4.16, 39.24], [-8.55, -6.25, 38.15], [-10.86, -8.34, 37.93], [-11.6, -6.25, 35.92], [-9.16, -8.34, 36.03], [-10.83, -8.33, 33.99], [-8.59, -6.26, 33.82], [-6.81, -4.15, 32.45], [-10.32, -8.32, 31.09], [-8.1, -6.27, 30.88], [-7.28, -8.33, 28.88], [-9.71, -6.31, 28.75], [-8.05, -6.29, 26.83], [-10.29, -8.36, 26.41], [-11.52, -6.25, 39.24], [-13.88, -8.34, 38.15], [-5.53, -10.43, 37.93], [-6.27, -8.34, 35.92], [-14.48, -10.43, 36.03], [-5.5, -10.42, 33.99], [-13.92, -8.35, 33.82], [-12.14, -6.24, 32.45], [-15.63, -10.4, 31.1], [-13.43, -8.31, 30.88], [-12.64, -10.38, 28.93], [-4.35, -8.35, 28.78], [-13.52, -8.38, 26.81], [-10.29, -0.37, 26.45]], "largest_force_eV_per_A": 0.047}, "notes_on_the_results": {"warnings": ["Alone, the slab of InPO₄ has rearranged, moving an atom of O by 1.5 Å. Its bare levels are that slab's, and the work is measured against it."]}, "run_times": ["structure search with the learned potential PET-MAD and D3 (238 atoms): 1,234 s on 16 vCPUs (AMD EPYC).", "r²SCAN+rVV10 potentials and edges of a bulk crystal in our DFT code (12 atoms): 8 s on 16 vCPUs (AMD EPYC).", "HSE06 band edges of a bulk crystal in our DFT code (12 atoms): 18 s on 16 vCPUs (AMD EPYC).", "r²SCAN+rVV10 relaxation of a slab in our DFT code, 7 runs (70 to 238 atoms): 71 to 2,554 s each on 16 vCPUs (AMD EPYC, Intel Xeon).", "r²SCAN+rVV10 single point of a slab in our DFT code, 3 runs (238 atoms): 334 to 496 s each on 60 vCPUs (AMD EPYC, Intel Xeon).", "r²SCAN+rVV10 single point of a slab in our DFT code, 4 runs (70 to 168 atoms): 76 to 280 s each on 16 vCPUs (AMD EPYC)."]}